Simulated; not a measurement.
{"material": "R-3c Ga₂O₃(10-11) on P2/c MgWO₄(010)", "family": "junctions of semiconductors and insulators", "design": {"substrate": "MgWO4", "film": "Ga2O3 R-3c", "fit": 1}, "method": "One abrupt interface between two stoichiometric slabs in vacuum, at 0 K, with the film strained to the substrate. Indices are on the axes of each space group's standard setting. Each crystal was relaxed beforehand in r²SCAN+rVV10 in VASP. The learned potential PET-MAD ranked its faces and endings, and with D3 chose the arrangement, and but for magnetic metals and some other magnets set the film's thinning and inner displacements and each slab's far face, which DFT holds as they are. r²SCAN+rVV10 in our DFT code (PAW, 480 eV, dipole correction) relaxed up to 6 Å on each side of the interface, and the same atoms of each slab alone, for up to three pairs of endings. The values are those of the pair with the highest work of separation less the cost of its two cuts, which is the potential's less what the bare slabs gain in DFT. Band edges are those of the unstrained bulk crystals in HSE06, plus any spin–orbit shift from r²SCAN in VASP, lined up by the atoms' potentials in each slab's middle, and followed to the interface along any field there.", "check_against_measurements": {"summary": "The valence offsets were compared with published measurements on 103 pairs, whatever face was measured, and the conduction offsets on 40, many of them derived from measured gaps. They were 0.91 and 0.93 eV off (root mean square). Half of the valence offsets were within 0.38 eV, but 19 missed by over 1 eV, and the worst by 3.9 eV. Sorted afterwards, those with a face that is said to be made neutral by a partly filled plane, or with a warning of a field, did no better than predicting no change, and those with a gap of over 6 eV were about 1.2 eV off. The work and the dipole are unchecked. About a fifth of the library was added after this comparison: most of its magnets, ordered alloys and semimetals, every crystal of over 24 atoms, and those with Pr, Nd or a noble gas.", "properties": {"valence offset": {"bar": "missed, with a mean error in a change of 0.92 eV, against a bar of 0.35 and 1.76 for predicting no change", "least_change_taken_as_resolved": "0.95 eV"}, "conduction offset": {"bar": "missed, with a mean error in a change of 0.70 eV, against a bar of 0.35 and 1.42 for predicting no change", "least_change_taken_as_resolved": "0.95 eV"}}}, "known_limit": "Our DFT code often warns that a k-mesh, which is shifted off Γ, lacks the crystal's symmetry. For 107 bulk crystals with that warning, the HSE06 gaps were within 0.1 eV of VASP's. Its effect on the slabs is untested.", "warnings": ["Nothing tests how far the two crystals would react in time, or whether this interface could be grown. Other faces, endings or oxygen contents can give very different values."], "caution": "Some of these results are doubtful; see the notes after them.", "substrate": {"formula": "MgWO4", "space_group": "P2/c", "lattice_lengths_A": [4.658, 5.651, 4.908], "face": "(010)", "cells_in_the_ending": 1, "outer_planes_before_relaxing": "MgO₂, W at 1.1 Å, O₂ at 1.5 Å, O₂ at 2.7 Å", "on_the_relaxed_bare_face": "each element's outermost atom lies at a depth of 0.0 Å for O, 0.5 Å for Mg and 1.1 Å for W", "hse06_gap_eV": 4.81, "r2scan_rvv10_gap_without_spin_orbit_coupling_eV": 3.78, "spin_orbit_coupling_included": true, "bare_ionisation_energy_eV": 7.97, "bare_electron_affinity_eV": 3.15}, "film": {"formula": "Ga2O3", "space_group": "R-3c", "lattice_lengths_A": [4.985, 4.985, 13.421], "face": "(10-11)", "cells_in_the_ending": 1, "outer_planes_before_relaxing": "O, Ga at 0.4 Å, O at 0.8 Å, Ga at 1.2 Å", "on_the_relaxed_bare_face": "each element's outermost atom lies at a depth of 0.0 Å for O and 0.7 Å for Ga", "note": "The lattice lengths are the unstrained crystal's, and the bare levels the strained film's.", "hse06_gap_eV": 4.63, "r2scan_rvv10_gap_without_spin_orbit_coupling_eV": 3.53, "spin_orbit_coupling_included": true, "bare_ionisation_energy_eV": 9.11, "bare_electron_affinity_eV": 4.47}, "fit": "2 cells of Ga₂O₃(10-11) on 2 of MgWO₄(010), with [1-210] along [001], in 45.7 Å² and 186 atoms; the film is strained by −0.7% and −1.7% in the plane and +1.1% along its normal", "values": {"valence_offset_eV": -0.03, "conduction_offset_eV": -0.21, "work_of_separation_J_per_m2": 0.89, "shortest_distance_across_A": 2.01, "interface_dipole_eV": 1.11, "alignment": "between types I and II, as the two valence edges are nearly level"}, "standard_errors": {}, "definitions": {"valence_offset_eV": "The film's valence edge less the substrate's.", "conduction_offset_eV": "The film's conduction edge less the substrate's.", "work_of_separation_J_per_m2": "The energy to part the interface into two relaxed slabs, with the film still strained.", "shortest_distance_across_A": "The shortest distance between an atom of the substrate and one of the film.", "interface_dipole_eV": "How far joining raises the film's levels against the substrate's, from where a common vacuum level puts them."}, "search": ["the learned potential PET-MAD, with D3's dispersion, relaxed 32 placings, and has a work of separation of 0.88 J/m² for this one", "MgWO₄ ends, before relaxing and in one cell of its face, in MgO₂, W at 1.1 Å, O₂ at 1.5 Å, O₂ at 2.7 Å", "Ga₂O₃ ends, before relaxing and in one cell of its face, in O, Ga at 0.4 Å, O at 0.8 Å, Ga at 1.2 Å"], "other_endings": [], "bonding": "shortest distance across 2.01 Å (O–Mg, the film's atom first); contacts within 1.17 times their covalent radii and 0.7 Å of both atoms' shortest: O–Mg 4.4 per nm² at 2.01–2.04 Å, Ga–O 4.4 per nm² at 2.06–2.08 Å", "structure": {"cell_A": [[0.038, 4.908, 0.0], [-9.316, 0.0, 0.0], [0.0, 0.0, 56.0]], "symbols": "O O Mg W O O O O W Mg O O O O Mg W O O O O W Mg O O O O Mg W O O O O W Mg O O O O Mg W O O O O W Mg O O O O Mg W O O O O W Mg O O O O Mg W O O O O W Mg O O O O Mg W O O O O W Mg O O O O Mg W O O O O W Mg O O O Ga O Ga O O Ga O Ga O O Ga O Ga O O Ga O Ga O O Ga O Ga O O Ga O Ga O O Ga O Ga O O Ga O Ga O O Ga O Ga O O Ga O Ga O O Ga O Ga O O Ga O Ga O O Ga O Ga O O Ga O Ga O O Ga O Ga O O Ga O Ga O O Ga O Ga O O Ga O Ga O", "substrate_atoms": 96, "positions_from_the_learned_potential_A": [[-3.42, 4.58, 7.36], [-1.19, 2.8, 7.37], [-4.66, 1.23, 7.91], [-2.31, 3.69, 8.43], [-3.35, 2.19, 8.95], [-1.3, 0.27, 8.95], [-1.29, 2.74, 10.13], [-3.32, 4.63, 10.13], [-2.32, 1.23, 10.6], [0.03, 3.68, 11.39], [-1.13, 0.48, 11.7], [-3.51, 1.98, 11.7], [-3.5, 4.43, 13.06], [-1.1, 2.94, 13.06], [-4.65, 1.23, 13.33], [-2.3, 3.68, 14.17], [-3.33, 2.14, 14.59], [-1.31, 0.32, 14.59], [-1.29, 2.77, 15.8], [-3.31, 4.59, 15.8], [-2.32, 1.23, 16.23], [0.03, 3.68, 17.06], [-1.12, 0.48, 17.34], [-3.52, 1.97, 17.34], [-3.5, 4.43, 18.71], [-1.1, 2.94, 18.71], [-4.65, 1.23, 18.99], [-2.3, 3.68, 19.82], [-3.33, 2.14, 20.24], [-1.31, 0.32, 20.24], [-1.29, 2.77, 21.46], [-3.31, 4.59, 21.46], [-2.32, 1.23, 21.88], [0.03, 3.68, 22.72], [-1.12, 0.48, 22.99], [-3.52, 1.97, 22.99], [-3.5, 4.38, 24.37], [-1.14, 2.88, 24.37], [-4.63, 1.24, 24.61], [-2.37, 3.57, 25.48], [-3.33, 2.02, 25.94], [-1.27, 0.14, 25.93], [-1.31, 2.59, 27.12], [-3.32, 4.45, 27.12], [-2.26, 1.03, 27.59], [-9.23, 3.66, 27.88], [-1.1, 0.18, 28.64], [-3.3, 1.62, 28.91], [-8.08, 4.58, 7.36], [-5.85, 2.8, 7.37], [0.0, 1.23, 7.91], [-6.97, 3.69, 8.43], [-8.0, 2.19, 8.95], [-5.96, 0.27, 8.95], [-5.94, 2.74, 10.13], [-7.98, 4.63, 10.13], [-6.98, 1.23, 10.6], [-4.63, 3.68, 11.39], [-5.79, 0.48, 11.7], [-8.17, 1.98, 11.7], [-8.16, 4.43, 13.06], [-5.76, 2.94, 13.06], [0.01, 1.23, 13.33], [-6.96, 3.68, 14.17], [-7.98, 2.14, 14.59], [-5.97, 0.32, 14.59], [-5.95, 2.77, 15.8], [-7.97, 4.59, 15.8], [-6.98, 1.23, 16.23], [-4.63, 3.68, 17.06], [-5.78, 0.48, 17.34], [-8.17, 1.97, 17.34], [-8.16, 4.43, 18.71], [-5.76, 2.94, 18.71], [0.01, 1.23, 18.99], [-6.96, 3.68, 19.82], [-7.98, 2.14, 20.24], [-5.97, 0.32, 20.24], [-5.95, 2.77, 21.46], [-7.97, 4.59, 21.46], [-6.98, 1.23, 21.88], [-4.63, 3.68, 22.72], [-5.78, 0.48, 22.99], [-8.17, 1.97, 22.99], [-8.14, 4.46, 24.34], [-5.76, 2.97, 24.34], [-9.29, 1.23, 24.7], [-6.89, 3.8, 25.45], [-8.03, 2.34, 25.96], [-5.97, 0.45, 25.85], [-5.88, 2.91, 27.07], [-7.93, 4.82, 27.06], [-6.93, 1.41, 27.57], [-4.68, 3.75, 28.6], [-5.77, 0.6, 28.56], [-8.03, 2.33, 28.71], [-0.09, 1.46, 48.64], [-0.67, 2.97, 47.89], [-2.02, 4.21, 47.77], [-3.59, 3.21, 47.4], [-3.86, 1.4, 47.1], [-1.44, 2.15, 46.32], [-2.27, 0.48, 46.19], [-3.59, 3.98, 45.63], [-0.3, 2.91, 45.06], [-1.0, 4.65, 44.85], [-3.24, 1.23, 44.38], [-3.94, 2.93, 44.01], [-0.64, 1.93, 43.5], [-2.0, 0.47, 43.12], [-2.71, 3.67, 42.74], [-0.23, 4.62, 42.3], [-0.98, 2.91, 41.91], [-2.33, 1.43, 41.48], [-3.66, 2.91, 41.05], [-4.38, 4.63, 40.66], [-1.91, 3.66, 40.22], [-2.67, 0.47, 39.83], [-4.0, 1.96, 39.4], [-0.67, 2.93, 38.97], [-1.42, 1.21, 38.58], [-3.58, 4.62, 38.14], [-4.33, 2.91, 37.76], [-1.0, 3.88, 37.32], [-2.36, 0.46, 36.89], [-3.09, 2.17, 36.5], [-0.62, 1.21, 36.06], [-1.32, 2.92, 35.66], [-2.67, 4.38, 35.23], [-4.02, 2.93, 34.8], [-0.07, 3.66, 34.44], [-2.32, 2.15, 33.93], [-2.95, 0.4, 33.58], [-4.38, 3.98, 33.09], [-1.08, 2.75, 32.58], [-1.74, 4.49, 32.33], [-4.04, 1.32, 31.85], [-9.24, 0.35, 31.65], [-1.26, 1.66, 31.01], [-2.74, 0.62, 30.65], [-3.42, 3.95, 30.18], [-4.73, 3.91, 48.64], [-5.35, 0.52, 47.89], [-6.69, 1.76, 47.77], [-8.27, 0.75, 47.4], [-8.5, 3.85, 47.1], [-6.08, 4.6, 46.32], [-6.91, 2.94, 46.19], [-8.27, 1.52, 45.63], [-4.97, 0.46, 45.06], [-5.67, 2.2, 44.85], [-7.88, 3.68, 44.38], [-8.62, 0.48, 44.01], [-5.28, 4.39, 43.5], [-6.64, 2.93, 43.12], [-7.39, 1.21, 42.74], [-4.91, 2.17, 42.3], [-5.66, 0.46, 41.91], [-6.97, 3.88, 41.48], [-8.33, 0.46, 41.05], [-9.06, 2.17, 40.66], [-6.59, 1.21, 40.22], [-7.31, 2.92, 39.83], [-8.64, 4.41, 39.4], [-5.35, 0.47, 38.97], [-6.06, 3.67, 38.58], [-8.25, 2.17, 38.14], [-9.0, 0.46, 37.76], [-5.67, 1.43, 37.32], [-7.0, 2.91, 36.89], [-7.73, 4.63, 36.5], [-5.26, 3.66, 36.06], [-6.03, 0.47, 35.71], [-7.34, 1.95, 35.27], [-8.69, 0.45, 34.85], [-4.74, 1.21, 34.48], [-6.93, 4.64, 33.96], [-7.74, 2.91, 33.63], [-9.07, 1.37, 33.26], [-5.68, 0.63, 32.88], [-6.41, 2.28, 32.49], [-8.69, 3.42, 31.8], [-4.54, 3.08, 31.41], [-5.84, 3.15, 30.12], [-7.4, 2.45, 30.71], [-7.71, 0.67, 30.75]], "relaxed_positions_A": [[-3.42, 4.58, 7.36], [-1.19, 2.8, 7.37], [-4.66, 1.23, 7.91], [-2.31, 3.69, 8.43], [-3.35, 2.19, 8.95], [-1.3, 0.27, 8.95], [-1.29, 2.74, 10.13], [-3.32, 4.63, 10.13], [-2.32, 1.23, 10.6], [0.03, 3.68, 11.39], [-1.13, 0.48, 11.7], [-3.51, 1.98, 11.7], [-3.5, 4.43, 13.06], [-1.1, 2.94, 13.06], [-4.65, 1.23, 13.33], [-2.3, 3.68, 14.17], [-3.33, 2.14, 14.59], [-1.31, 0.32, 14.59], [-1.29, 2.77, 15.8], [-3.31, 4.59, 15.8], [-2.32, 1.23, 16.23], [0.03, 3.68, 17.06], [-1.12, 0.48, 17.34], [-3.52, 1.97, 17.34], [-3.5, 4.43, 18.71], [-1.1, 2.94, 18.71], [-4.65, 1.23, 18.99], [-2.3, 3.68, 19.82], [-3.33, 2.14, 20.24], [-1.31, 0.32, 20.24], [-1.29, 2.77, 21.46], [-3.31, 4.59, 21.46], [-2.32, 1.23, 21.88], [0.03, 3.68, 22.72], [-1.12, 0.48, 22.99], [-3.52, 1.97, 22.99], [-3.5, 4.38, 24.38], [-1.13, 2.88, 24.38], [-4.64, 1.23, 24.61], [-2.36, 3.57, 25.49], [-3.33, 2.02, 25.95], [-1.27, 0.15, 25.94], [-1.3, 2.59, 27.12], [-3.31, 4.45, 27.14], [-2.25, 1.03, 27.59], [-9.22, 3.64, 27.93], [-1.08, 0.19, 28.64], [-3.3, 1.64, 28.9], [-8.08, 4.58, 7.36], [-5.85, 2.8, 7.37], [0.0, 1.23, 7.91], [-6.97, 3.69, 8.43], [-8.0, 2.19, 8.95], [-5.96, 0.27, 8.95], [-5.94, 2.74, 10.13], [-7.98, 4.63, 10.13], [-6.98, 1.23, 10.6], [-4.63, 3.68, 11.39], [-5.79, 0.48, 11.7], [-8.17, 1.98, 11.7], [-8.16, 4.43, 13.06], [-5.76, 2.94, 13.06], [0.01, 1.23, 13.33], [-6.96, 3.68, 14.17], [-7.98, 2.14, 14.59], [-5.97, 0.32, 14.59], [-5.95, 2.77, 15.8], [-7.97, 4.59, 15.8], [-6.98, 1.23, 16.23], [-4.63, 3.68, 17.06], [-5.78, 0.48, 17.34], [-8.17, 1.97, 17.34], [-8.16, 4.43, 18.71], [-5.76, 2.94, 18.71], [0.01, 1.23, 18.99], [-6.96, 3.68, 19.82], [-7.98, 2.14, 20.24], [-5.97, 0.32, 20.24], [-5.95, 2.77, 21.46], [-7.97, 4.59, 21.46], [-6.98, 1.23, 21.88], [-4.63, 3.68, 22.72], [-5.78, 0.48, 22.99], [-8.17, 1.97, 22.99], [-8.14, 4.46, 24.35], [-5.76, 2.96, 24.36], [-9.29, 1.23, 24.7], [-6.9, 3.78, 25.47], [-8.02, 2.31, 25.98], [-5.97, 0.43, 25.87], [-5.87, 2.88, 27.09], [-7.92, 4.78, 27.08], [-6.91, 1.38, 27.58], [-4.64, 3.71, 28.58], [-5.75, 0.57, 28.58], [-8.02, 2.28, 28.73], [-0.11, 1.48, 48.62], [-0.69, 2.99, 47.88], [-2.04, 4.23, 47.76], [-3.62, 3.23, 47.39], [-3.89, 1.42, 47.08], [-1.46, 2.17, 46.3], [-2.3, 0.5, 46.17], [-3.62, 4.0, 45.61], [-0.32, 2.93, 45.05], [-1.02, 4.67, 44.83], [-3.26, 1.25, 44.36], [-3.96, 2.95, 43.99], [-0.66, 1.95, 43.49], [-2.02, 0.49, 43.11], [-2.73, 3.69, 42.72], [-0.25, 4.64, 42.28], [-1.0, 2.93, 41.9], [-2.35, 1.45, 41.46], [-3.68, 2.93, 41.03], [-4.4, 4.65, 40.64], [-1.94, 3.68, 40.2], [-2.69, 0.49, 39.81], [-4.02, 1.98, 39.39], [-0.69, 2.95, 38.95], [-1.44, 1.23, 38.56], [-3.6, 4.64, 38.13], [-4.35, 2.93, 37.74], [-1.02, 3.9, 37.3], [-2.39, 0.48, 36.88], [-3.11, 2.19, 36.48], [-0.64, 1.23, 36.05], [-1.35, 2.94, 35.64], [-2.69, 4.41, 35.22], [-4.05, 2.95, 34.78], [-0.09, 3.68, 34.42], [-2.34, 2.17, 33.92], [-2.98, 0.43, 33.56], [-4.4, 4.01, 33.08], [-1.1, 2.77, 32.56], [-1.75, 4.52, 32.33], [-4.04, 1.33, 31.84], [-9.24, 0.37, 31.64], [-1.25, 1.67, 30.99], [-2.75, 0.65, 30.62], [-3.4, 3.96, 30.18], [-4.75, 3.93, 48.62], [-5.37, 0.54, 47.88], [-6.71, 1.78, 47.76], [-8.29, 0.77, 47.39], [-8.53, 3.87, 47.08], [-6.1, 4.62, 46.3], [-6.93, 2.96, 46.17], [-8.29, 1.54, 45.61], [-5.0, 0.48, 45.05], [-5.7, 2.22, 44.83], [-7.9, 3.7, 44.36], [-8.64, 0.5, 43.99], [-5.3, 4.41, 43.49], [-6.66, 2.95, 43.11], [-7.41, 1.23, 42.72], [-4.93, 2.19, 42.28], [-5.68, 0.48, 41.9], [-6.99, 3.9, 41.46], [-8.36, 0.48, 41.03], [-9.08, 2.19, 40.64], [-6.61, 1.23, 40.2], [-7.33, 2.94, 39.81], [-8.66, 4.43, 39.39], [-5.37, 0.49, 38.95], [-6.08, 3.69, 38.56], [-8.28, 2.19, 38.13], [-9.02, 0.48, 37.74], [-5.7, 1.45, 37.3], [-7.03, 2.93, 36.88], [-7.75, 4.65, 36.48], [-5.28, 3.68, 36.05], [-6.05, 0.5, 35.68], [-7.36, 1.98, 35.26], [-8.71, 0.47, 34.84], [-4.77, 1.24, 34.46], [-6.95, 4.67, 33.95], [-7.76, 2.94, 33.62], [-9.09, 1.4, 33.25], [-5.72, 0.66, 32.85], [-6.4, 2.33, 32.5], [-8.71, 3.44, 31.78], [-4.53, 3.1, 31.4], [-5.82, 3.15, 30.11], [-7.38, 2.46, 30.7], [-7.64, 0.67, 30.84]], "largest_force_eV_per_A": 0.041}, "notes_on_the_results": {"warnings": ["The joined cell has rearranged, moving an atom of O in Ga₂O₃ by 1.6 Å, and another search could end elsewhere.", "The crystals have begun to react or mix, and the values include that. These atoms have lost at least half of their shortest bonds to their own crystal, and are bonded to the other: 1 O of MgWO₄ (from Mg to Ga)."]}, "run_times": ["structure search with the learned potential PET-MAD and D3 (186 atoms): 720 s on 16 vCPUs (AMD EPYC).", "r²SCAN+rVV10 potentials and edges of a bulk crystal in our DFT code, 2 runs (10 to 12 atoms): 5 s each on 16 vCPUs (AMD EPYC).", "HSE06 band edges of a bulk crystal in our DFT code, 2 runs (10 to 12 atoms): 7 to 13 s each on 16 vCPUs (AMD EPYC).", "r²SCAN+rVV10 relaxation of a slab in our DFT code, 3 runs (90 to 186 atoms): 46 to 580 s each on 16 vCPUs (AMD EPYC, Intel Xeon).", "r²SCAN+rVV10 single point of a slab in our DFT code, 3 runs (90 to 186 atoms): 29 to 179 s each on 16 vCPUs (AMD EPYC, Intel Xeon)."]}